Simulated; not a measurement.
{"title": "Ordered monolayers of R–PO(OH)₂ (R = dodecyl) on bare Ir(111)", "method": "Plane-wave PAW DFT in VASP 6.6.1, at 0 K with no vibrations. rev-vdW-DF2 relaxed the structures, and r²SCAN+rVV10, optB88-vdW and BEEF-vdW are single points on those. The three vdW-DFs use VASP's recommended PAW datasets at 500 eV, and r²SCAN+rVV10 harder ones at 600 eV. The single points have real-space projectors, a dipole correction and on a metal a finer mesh of k-points than the relaxations. Smearing is Gaussian, of 0.15 eV on a metal and otherwise 0.03, and energies are extrapolated to none. At each density, rigid molecules with extended chains were packed from random starts, the learned potential PET-MAD-S with D3 relaxed and varied the best of those, and DFT relaxed the lowest few. The free molecule is the lowest of up to four conformers, with its chain extended.", "known_errors": "This kind of calculation missed our marks against measured monolayers, each of which was compared at its measured density, or else at the one with the lowest energy per molecule. For 33 layers the change of work function was off by 0.5 to 0.6 eV (69 to 87%, by the functional), mostly too negative, which is about as poor as guessing one value. Only 8 of those were measured from a clean face, and there rev-vdW-DF2 was off by 0.4 eV (56%). The tilts of 22 were off by 23° (109%), mostly too large. The thicknesses of 13 were off by 18%, and the densities of 18 by 19%, both mostly too small. The energies are unchecked. A second, harder search of 55 random layers found a packing over 0.1 eV lower for 3 of them, by up to 0.3 eV (16%). It moved their changes of work function, which depend strongly on the packing, by about 0.14 eV (12%) on average, and by up to 1.6 eV. Finer k-points moved 16 layers' energies by at most 0.02 eV (0.3% on average). The layer is a perfect crystal with at most three molecules in its cell, on a flat face. So small a cell can space the heads unevenly, which overstates a layer's crowding. A real layer has disordered chains, domains and pinholes, and may rebuild the face, as thiolates do on Cu, Ag and Au by binding adatoms. The search started from the stated form of the head, with acidic protons free to move, so another form may be lower. No barrier to forming the layer, or to its falling apart, was calculated. The energies leave out the entropy that a gas loses on binding, and any solvent, so they don't by themselves say which density forms. ", "face": {"name": "bare Ir(111)", "made": "The slab was cut from the bulk crystal, with 4 atomic layers. The lowest 2 are held at the bulk's places. It keeps the lattice constants of r²SCAN+rVV10, and was relaxed again in each layer's own cell."}, "molecule": {"formula": "C₁₂H₂₇O₃P", "smiles": "OP(=O)(O)CCCCCCCCCCCC", "R": "dodecyl"}, "equation": "R–PO(OH)₂ → RPO₃* + H₂", "notation": "* marks what is on the face, and a negative energy is downhill from the clean face and the gas. A tilt is from the face's normal, and the thickness runs from the clean face's highest atom to each molecule's highest, both other than H, and is averaged over the cell's molecules. The change of work function is that of the vacuum level over the face, against that under the slab.", "layers": [{"molecules_per_nm²": 5.24, "area_per_molecule_Å²": 19.1, "molecules_in_the_cell": 1, "k_points": "10×10", "energy_of_the_equation_per_molecule_eV": {"rev-vdW-DF2": -1.78, "r²SCAN+rVV10": -2.04, "optB88-vdW": -2.25}, "energy_per_area_in_rev-vdW-DF2_eV_per_nm²": -9.3, "change_of_work_function_eV": {"rev-vdW-DF2": -2.07, "r²SCAN+rVV10": -1.94, "optB88-vdW": -1.99, "BEEF-vdW": -1.83}, "work_function_of_the_clean_slab_eV": {"rev-vdW-DF2": 5.79, "r²SCAN+rVV10": 5.64, "optB88-vdW": 5.77, "BEEF-vdW": 5.72}, "tilt_of_each_tail_degrees": [27], "thickness_Å": 16.6, "gauche_bonds_within_the_cell's_tails": 0, "each_molecule's_bonds_to_the_face_Å": ["O–Ir 2.05, O–Ir 2.05, O–Ir 2.07"], "packings_relaxed_with_the_potential": 59, "DFT's_other_packings_above_it_eV_per_molecule": [0.0, 0.0]}, {"molecules_per_nm²": 4.49, "area_per_molecule_Å²": 22.3, "molecules_in_the_cell": 2, "k_points": "5×9", "energy_of_the_equation_per_molecule_eV": {"rev-vdW-DF2": -1.85, "r²SCAN+rVV10": -2.12, "optB88-vdW": -2.31}, "energy_per_area_in_rev-vdW-DF2_eV_per_nm²": -8.3, "change_of_work_function_eV": {"rev-vdW-DF2": -1.85, "r²SCAN+rVV10": -1.73, "optB88-vdW": -1.77, "BEEF-vdW": -1.62}, "work_function_of_the_clean_slab_eV": {"rev-vdW-DF2": 5.78, "r²SCAN+rVV10": 5.64, "optB88-vdW": 5.77, "BEEF-vdW": 5.72}, "tilt_of_each_tail_degrees": [38, 41], "thickness_Å": 14.8, "gauche_bonds_within_the_cell's_tails": 0, "each_molecule's_bonds_to_the_face_Å": ["O–Ir 2.07, O–Ir 2.07, O–Ir 2.07", "O–Ir 2.04, O–Ir 2.07, O–Ir 2.07"], "packings_relaxed_with_the_potential": 80, "DFT's_other_packings_above_it_eV_per_molecule": [0.0, 0.03]}, {"molecules_per_nm²": 3.93, "area_per_molecule_Å²": 25.5, "molecules_in_the_cell": 1, "k_points": "8×9", "energy_of_the_equation_per_molecule_eV": {"rev-vdW-DF2": -1.8, "r²SCAN+rVV10": -2.05, "optB88-vdW": -2.26}, "energy_per_area_in_rev-vdW-DF2_eV_per_nm²": -7.1, "change_of_work_function_eV": {"rev-vdW-DF2": -1.72, "r²SCAN+rVV10": -1.61, "optB88-vdW": -1.64, "BEEF-vdW": -1.49}, "work_function_of_the_clean_slab_eV": {"rev-vdW-DF2": 5.78, "r²SCAN+rVV10": 5.63, "optB88-vdW": 5.77, "BEEF-vdW": 5.71}, "tilt_of_each_tail_degrees": [47], "thickness_Å": 13.7, "gauche_bonds_within_the_cell's_tails": 0, "each_molecule's_bonds_to_the_face_Å": ["O–Ir 2.06, O–Ir 2.06, O–Ir 2.09"], "packings_relaxed_with_the_potential": 80, "DFT's_other_packings_above_it_eV_per_molecule": [0.02, 0.04]}], "between_the_densities": {"molecules_per_nm²_with_the_lowest_energy_per_molecule": {"rev-vdW-DF2": 4.49, "r²SCAN+rVV10": 4.49, "optB88-vdW": 4.49, "BEEF-vdW": 3.93}, "one_density_is_within_0.05_eV_of_the_lowest_in_every_method": false, "energy_of_each_added_molecule_eV": {"from 3.93 to 4.49 per nm²": {"rev-vdW-DF2": -2.2, "r²SCAN+rVV10": -2.6, "optB88-vdW": -2.7, "BEEF-vdW": -0.3}, "from 4.49 to 5.24 per nm²": {"rev-vdW-DF2": -1.3, "r²SCAN+rVV10": -1.6, "optB88-vdW": -1.8, "BEEF-vdW": 0.3}}, "note": "An added molecule's energy is a small difference between two layers, which magnifies their errors several times."}, "structure_of_one_layer": {"molecules_per_nm²": 4.49, "cell_Å": [[-9.488, -2.348, 0.0], [0.0, -4.695, 0.0], [0.0, 0.0, 42.0]], "atoms_Å": ["Ir -2.71 -3.13 1.00 held", "Ir -1.36 -3.91 3.21 held", "Ir -0.01 -4.69 5.43", "Ir -8.13 -3.13 7.57", "Ir 0.00 -3.13 1.00 held", "Ir -8.13 -6.26 3.21 held", "Ir -6.77 -2.34 5.44", "Ir -5.44 -3.12 7.65", "Ir -1.36 -0.78 1.00 held", "Ir 0.00 -1.57 3.21 held", "Ir -8.13 -4.71 5.44", "Ir -6.81 -5.49 7.65", "Ir -6.78 -5.48 1.00 held", "Ir -5.42 -1.57 3.21 held", "Ir -4.06 -2.35 5.48", "Ir -2.72 -3.13 7.65", "Ir -8.13 -3.13 1.00 held", "Ir -6.78 -3.91 3.21 held", "Ir -5.42 -4.69 5.45", "Ir -4.06 -5.48 7.65", "Ir -5.42 -3.13 1.00 held", "Ir -4.07 -3.91 3.21 held", "Ir -2.72 -4.70 5.48", "Ir -1.34 -0.77 7.62", "Ir -4.07 -5.48 1.00 held", "Ir -2.71 -1.57 3.21 held", "Ir -1.36 -2.35 5.44", "Ir 0.04 -3.14 7.63", "O -6.75 -5.44 9.72", "P -5.46 -4.70 10.20", "O -4.17 -5.43 9.72", "O -5.49 -3.22 9.71", "C -5.49 -4.67 12.00", "C -4.32 -3.91 12.64", "C -4.49 -3.70 14.15", "C -3.37 -2.87 14.78", "C -3.56 -2.55 16.26", "C -2.44 -1.66 16.82", "C -2.62 -1.26 18.29", "C -1.50 -0.35 18.81", "C -1.68 0.05 20.27", "C -0.57 0.96 20.80", "C -0.76 1.37 22.26", "C 0.37 2.25 22.80", "H -6.45 -4.19 12.27", "H -5.55 -5.72 12.35", "H -4.21 -2.94 12.13", "H -3.38 -4.46 12.43", "H -4.58 -4.68 14.66", "H -5.46 -3.18 14.33", "H -2.40 -3.40 14.64", "H -3.27 -1.92 14.22", "H -3.62 -3.49 16.85", "H -4.53 -2.04 16.41", "H -2.36 -0.75 16.20", "H -1.47 -2.18 16.70", "H -2.68 -2.17 18.92", "H -3.59 -0.75 18.41", "H -0.53 -0.87 18.69", "H -1.44 0.55 18.18", "H -1.75 -0.85 20.90", "H -2.65 0.57 20.39", "H 0.41 0.44 20.70", "H -0.49 1.86 20.17", "H -1.73 1.90 22.36", "H -0.85 0.46 22.89", "H 0.17 2.58 23.83", "H 1.33 1.72 22.79", "H 0.49 3.15 22.17", "O -1.29 -0.87 9.66", "P -1.31 -2.34 10.16", "O -2.60 -3.08 9.71", "O -0.02 -3.08 9.70", "C -1.25 -2.20 11.94", "C -0.04 -1.38 12.38", "C -0.15 -0.94 13.83", "C 0.99 -0.02 14.27", "C 0.83 0.44 15.72", "C 1.95 1.37 16.19", "C 1.78 1.80 17.64", "C 2.89 2.72 18.14", "C 2.70 3.14 19.60", "C 3.80 4.05 20.13", "C 3.60 4.47 21.59", "C 4.72 5.37 22.11", "H -2.19 -1.70 12.24", "H -1.26 -3.21 12.39", "H 0.06 -0.49 11.72", "H 0.88 -1.97 12.22", "H -0.20 -1.82 14.50", "H -1.12 -0.41 13.97", "H 1.95 -0.55 14.15", "H 1.04 0.86 13.60", "H 0.79 -0.45 16.38", "H -0.14 0.95 15.84", "H 2.00 2.26 15.53", "H 2.93 0.86 16.07", "H 1.72 0.91 18.29", "H 0.80 2.31 17.76", "H 3.86 2.22 18.03", "H 2.94 3.63 17.50", "H 2.63 2.23 20.24", "H 1.72 3.65 19.71", "H 4.78 3.53 20.03", "H 3.88 4.95 19.50", "H 2.63 4.99 21.67", "H 3.51 3.57 22.22", "H 4.53 5.69 23.15", "H 5.68 4.84 22.09", "H 4.82 6.27 21.49"]}, "run_times": ["rev-vdW-DF2 relaxation of a molecule in VASP, with the learned potential PET-MAD-S choosing the steps, 4 runs (43 atoms): 391 to 605 s each on 32 vCPUs (AMD EPYC, Intel Xeon).", "single points of a molecule in VASP, in rev-vdW-DF2, optB88-vdW, BEEF-vdW (43 atoms): 412 s on 32 vCPUs (AMD EPYC).", "single points of a molecule in VASP, in r²SCAN+rVV10 (43 atoms): 683 s on 32 vCPUs (AMD EPYC).", "rev-vdW-DF2 relaxation of a molecule in VASP, with the learned potential PET-MAD-S choosing the steps (2 atoms): 160 s on 8 vCPUs (AMD EPYC).", "single points of a molecule in VASP, in rev-vdW-DF2, optB88-vdW, BEEF-vdW (2 atoms): 206 s on 8 vCPUs (AMD EPYC).", "single points of a molecule in VASP, in r²SCAN+rVV10 (2 atoms): 183 s on 8 vCPUs (AMD EPYC).", "search over packings with the learned potential PET-MAD-S and D3, 2 runs (53 to 57 atoms): 178 to 368 s each on 16 vCPUs (AMD EPYC).", "rev-vdW-DF2 relaxation in VASP, with the learned potential PET-MAD-S choosing the steps, 9 runs (53 to 110 atoms): 707 to 3,695 s each on 32 vCPUs (AMD EPYC, Intel Xeon).", "rev-vdW-DF2 relaxation in VASP, with the learned potential PET-MAD-S choosing the steps, 7 runs (12 to 28 atoms): 649 to 2,113 s each on 16 vCPUs (AMD EPYC).", "single points in VASP, in rev-vdW-DF2, optB88-vdW, BEEF-vdW, 4 runs (53 to 110 atoms): 1,892 to 3,511 s each on 32 vCPUs (AMD EPYC, Intel Xeon).", "single points in VASP, in r²SCAN+rVV10, 6 runs (12 to 110 atoms): 1,293 to 8,286 s each on 32 vCPUs (AMD EPYC, Intel Xeon).", "single points in VASP, in rev-vdW-DF2, with spin, 3 runs (53 to 110 atoms): 478 to 1,943 s each on 32 vCPUs (AMD EPYC).", "single points in VASP, in rev-vdW-DF2, optB88-vdW, BEEF-vdW, 4 runs (12 to 28 atoms): 1,481 to 3,554 s each on 16 vCPUs (AMD EPYC).", "search over packings with the learned potential PET-MAD-S and D3 (110 atoms): 906 s on 32 vCPUs (AMD EPYC)."]}